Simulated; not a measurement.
{"material": "P4/nmm BaHfN₂(001) on Fm-3m SrCl₂(111)", "family": "junctions of semiconductors and insulators", "design": {"substrate": "SrCl2", "film": "BaHfN2", "fit": 1}, "method": "One abrupt interface between two stoichiometric slabs in vacuum, at 0 K, with the film strained to the substrate. Indices are on the axes of each space group's standard setting. Each crystal was relaxed beforehand in r²SCAN+rVV10 in VASP. The learned potential PET-MAD ranked its faces and endings, and with D3 chose the arrangement, and but for magnetic metals and some other magnets set the film's thinning and inner displacements and each slab's far face, which DFT holds as they are. r²SCAN+rVV10 in our DFT code (PAW, 480 eV, dipole correction) relaxed up to 6 Å on each side of the interface, and the same atoms of each slab alone, for up to three pairs of endings. The values are those of the pair with the highest work of separation less the cost of its two cuts, which is the potential's less what the bare slabs gain in DFT. Band edges are those of the unstrained bulk crystals in HSE06, plus any spin–orbit shift from r²SCAN in VASP, lined up by the atoms' potentials in each slab's middle, and followed to the interface along any field there.", "check_against_measurements": {"summary": "The valence offsets were compared with published measurements on 103 pairs, whatever face was measured, and the conduction offsets on 40, many of them derived from measured gaps. They were 0.91 and 0.93 eV off (root mean square). Half of the valence offsets were within 0.38 eV, but 19 missed by over 1 eV, and the worst by 3.9 eV. Sorted afterwards, those with a face that is said to be made neutral by a partly filled plane, or with a warning of a field, did no better than predicting no change, and those with a gap of over 6 eV were about 1.2 eV off. The work and the dipole are unchecked. About a fifth of the library was added after this comparison: most of its magnets, ordered alloys and semimetals, every crystal of over 24 atoms, and those with Pr, Nd or a noble gas.", "properties": {"valence offset": {"bar": "missed, with a mean error in a change of 0.92 eV, against a bar of 0.35 and 1.76 for predicting no change", "least_change_taken_as_resolved": "0.95 eV"}, "conduction offset": {"bar": "missed, with a mean error in a change of 0.70 eV, against a bar of 0.35 and 1.42 for predicting no change", "least_change_taken_as_resolved": "0.95 eV"}}}, "known_limit": "Our DFT code often warns that a k-mesh, which is shifted off Γ, lacks the crystal's symmetry. For 107 bulk crystals with that warning, the HSE06 gaps were within 0.1 eV of VASP's. Its effect on the slabs is untested.", "warnings": ["Nothing tests how far the two crystals would react in time, or whether this interface could be grown. Other faces, endings or oxygen contents can give very different values."], "substrate": {"formula": "SrCl2", "space_group": "Fm-3m", "lattice_lengths_A": [6.962, 6.962, 6.962], "face": "(111)", "cells_in_the_ending": 1, "outer_planes_before_relaxing": "Cl, Sr at 1.0 Å, Cl at 2.0 Å", "on_the_relaxed_bare_face": "each element's outermost atom lies at a depth of 0.0 Å for Cl and 1.1 Å for Sr", "hse06_gap_eV": 6.65, "r2scan_rvv10_gap_without_spin_orbit_coupling_eV": 5.85, "spin_orbit_coupling_included": true, "bare_ionisation_energy_eV": 7.99, "bare_electron_affinity_eV": 1.35}, "film": {"formula": "BaHfN2", "space_group": "P4/nmm", "lattice_lengths_A": [4.123, 4.123, 8.356], "face": "(001)", "cells_in_the_ending": 1, "outer_planes_before_relaxing": "BaN, Hf at 2.2 Å, N₂ at 2.9 Å", "on_the_relaxed_bare_face": "each element's outermost atom lies at a depth of 0.0 Å for Ba, 0.3 Å for N and 2.2 Å for Hf", "note": "The lattice lengths are the unstrained crystal's, and the bare levels the strained film's.", "hse06_gap_eV": 2.14, "r2scan_rvv10_gap_without_spin_orbit_coupling_eV": 1.6, "spin_orbit_coupling_included": true, "bare_ionisation_energy_eV": 2.73, "bare_electron_affinity_eV": 0.59}, "fit": "6 cells of BaHfN₂(001) on 5 of SrCl₂(111), with [010] along [1-21], in 104.9 Å² and 219 atoms; the film is strained by +3.4% and −0.5% in the plane and −1.2% along its normal", "values": {"valence_offset_eV": 4.8, "conduction_offset_eV": 0.29, "work_of_separation_J_per_m2": 0.35, "shortest_distance_across_A": 3.17, "interface_dipole_eV": -0.47, "alignment": "staggered (type II), with the lower conduction edge in SrCl₂ and the higher valence edge in BaHfN₂"}, "standard_errors": {}, "definitions": {"valence_offset_eV": "The film's valence edge less the substrate's.", "conduction_offset_eV": "The film's conduction edge less the substrate's.", "work_of_separation_J_per_m2": "The energy to part the interface into two relaxed slabs, with the film still strained.", "shortest_distance_across_A": "The shortest distance between an atom of the substrate and one of the film.", "interface_dipole_eV": "How far joining raises the film's levels against the substrate's, from where a common vacuum level puts them."}, "search": ["the learned potential PET-MAD, with D3's dispersion, relaxed 32 placings, and has a work of separation of 0.51 J/m² for this one", "SrCl₂ ends, before relaxing and in one cell of its face, in Cl, Sr at 1.0 Å, Cl at 2.0 Å", "BaHfN₂ ends, before relaxing and in one cell of its face, in BaN, Hf at 2.2 Å, N₂ at 2.9 Å"], "other_endings": [], "bonding": "shortest distance across 3.17 Å (Ba–Cl, the film's atom first); contacts within 1.17 times their covalent radii and 0.7 Å of both atoms' shortest: Ba–Cl 5.7 per nm² at 3.17–3.65 Å", "structure": {"cell_A": [[0.0, 8.527, 0.0], [-12.307, -4.263, 0.0], [0.0, 0.0, 57.6]], "symbols": "Cl Sr Cl Cl Sr Cl Cl Sr Cl Cl Sr Cl Cl Sr Cl Cl Sr Cl Cl Sr Cl Cl Sr Cl Cl Sr Cl Cl Sr Cl Cl Sr Cl Cl Sr Cl Cl Sr Cl Cl Sr Cl Cl Sr Cl Cl Sr Cl Cl Sr Cl Cl Sr Cl Cl Sr Cl Cl Sr Cl Cl Sr Cl Cl Sr Cl Cl Sr Cl Cl Sr Cl Cl Sr Cl Ba N Hf N N Hf N Ba Ba N Hf N N Hf N Ba Ba N Hf N N Hf N Ba Ba N Hf N N Hf N Ba Ba N Hf N N Hf N Ba Ba N Hf N N Hf N Ba Ba N Hf N N Hf N Ba Ba N Hf N N Hf N Ba Ba N Hf N N Hf N Ba Ba N Hf N N Hf N Ba Ba N Hf N N Hf N Ba Ba N Hf N N Hf N Ba Ba N Hf N N Hf N Ba Ba N Hf N N Hf N Ba Ba N Hf N N Hf N Ba Ba N Hf N N Hf N Ba Ba N Hf N N Hf N Ba Ba N Hf N N Hf N Ba", "substrate_atoms": 75, "positions_from_the_learned_potential_A": [[-7.38, 1.42, 6.96], [-9.85, 2.84, 8.07], [-9.85, 0.0, 9.07], [-9.85, 2.84, 11.06], [-9.85, 0.0, 12.06], [-7.38, 1.42, 13.07], [-9.85, 0.0, 15.08], [-7.38, 1.42, 16.08], [-9.85, 2.84, 17.09], [-7.38, 1.42, 19.1], [-9.85, 2.84, 20.1], [-9.83, -0.01, 21.19], [-9.85, 2.84, 23.19], [-9.82, -0.01, 24.09], [-7.35, 1.47, 25.18], [-2.46, 1.42, 6.96], [-4.93, 2.84, 8.07], [-4.92, 0.0, 9.07], [-4.92, 2.84, 11.06], [-4.92, 0.0, 12.06], [-2.46, 1.42, 13.07], [-4.92, 0.0, 15.08], [-2.46, 1.42, 16.08], [-4.92, 2.84, 17.09], [-2.46, 1.42, 19.1], [-4.92, 2.84, 20.1], [-4.92, -0.01, 21.21], [-4.92, 2.87, 23.16], [-4.91, 0.0, 24.11], [-2.49, 1.48, 25.17], [-4.92, 5.69, 6.96], [-7.39, -1.42, 8.07], [-7.38, 4.26, 9.07], [-7.39, -1.42, 11.06], [-7.38, 4.26, 12.06], [-4.92, 5.68, 13.07], [-7.38, 4.26, 15.08], [-4.92, 5.68, 16.08], [-7.38, -1.42, 17.09], [-4.92, 5.68, 19.1], [-7.38, -1.42, 20.1], [-7.39, 4.27, 21.16], [-7.36, -1.43, 23.22], [-7.4, 4.25, 24.02], [-4.91, 5.7, 25.31], [-9.84, -2.84, 6.96], [-0.0, 2.84, 8.07], [-12.31, -4.26, 9.07], [-0.0, 2.84, 11.06], [0.0, 0.0, 12.06], [-9.85, -2.84, 13.07], [0.0, 0.0, 15.08], [-9.85, -2.84, 16.08], [0.0, 2.84, 17.09], [-9.85, -2.84, 19.1], [-0.0, 2.84, 20.1], [-0.01, -0.0, 21.2], [-12.29, -1.42, 23.2], [-0.01, 8.52, 24.11], [-9.86, -2.83, 25.22], [-12.31, 1.42, 6.96], [-2.46, 7.1, 8.07], [-2.46, 4.26, 9.07], [-2.46, 7.1, 11.06], [-2.46, 4.26, 12.06], [-0.0, 5.68, 13.07], [-2.46, 4.26, 15.08], [0.0, 5.68, 16.08], [-2.46, 7.11, 17.09], [0.0, 5.68, 19.1], [-2.46, 7.11, 20.1], [-2.45, 4.27, 21.16], [-2.46, 7.09, 23.24], [-2.45, 4.25, 24.02], [-12.28, 1.43, 25.27], [-8.9, -0.29, 50.64], [-10.96, -2.42, 50.34], [-10.96, -2.42, 48.38], [-8.91, -2.42, 47.6], [-10.96, -0.29, 47.77], [-8.91, -0.29, 47.0], [-8.91, -0.29, 45.03], [-10.96, -2.42, 44.83], [-8.91, -0.29, 42.31], [-10.96, -2.42, 42.11], [-10.96, -2.42, 40.14], [-8.91, -2.42, 39.37], [-10.96, -0.29, 39.52], [-8.91, -0.29, 38.75], [-8.91, -0.29, 36.78], [-10.96, -2.42, 36.58], [-8.91, -0.29, 34.06], [-10.96, -2.42, 33.86], [-10.96, -2.42, 31.88], [-8.91, -2.42, 31.13], [-10.96, -0.29, 31.29], [-8.92, -0.29, 30.49], [-8.97, -0.29, 28.54], [-10.84, -2.49, 28.23], [-8.9, 3.97, 50.64], [-10.96, 1.84, 50.34], [-10.96, 1.84, 48.38], [-8.91, 1.84, 47.6], [-10.96, 3.97, 47.77], [-8.91, 3.97, 47.0], [-8.91, 3.98, 45.03], [-10.96, 1.84, 44.83], [-8.91, 3.98, 42.31], [-10.96, 1.84, 42.11], [-10.96, 1.84, 40.14], [-8.91, 1.84, 39.37], [-10.96, 3.98, 39.52], [-8.91, 3.98, 38.75], [-8.91, 3.98, 36.78], [-10.96, 1.84, 36.58], [-8.91, 3.98, 34.06], [-10.96, 1.84, 33.86], [-10.95, 1.84, 31.88], [-8.9, 1.84, 31.13], [-10.95, 3.97, 31.29], [-8.89, 3.97, 30.51], [-8.87, 3.98, 28.56], [-10.98, 1.81, 28.21], [-0.7, 3.97, 50.64], [-2.76, 1.84, 50.34], [-2.75, 1.84, 48.38], [-0.7, 1.84, 47.6], [-2.76, 3.97, 47.77], [-0.7, 3.97, 47.0], [-0.7, 3.98, 45.03], [-2.76, 1.84, 44.83], [-0.7, 3.98, 42.31], [-2.75, 1.84, 42.11], [-2.76, 1.84, 40.14], [-0.7, 1.84, 39.37], [-2.76, 3.98, 39.52], [-0.7, 3.98, 38.75], [-0.7, 3.98, 36.78], [-2.76, 1.84, 36.58], [-0.7, 3.98, 34.06], [-2.75, 1.84, 33.86], [-2.75, 1.84, 31.89], [-0.71, 1.84, 31.12], [-2.75, 3.97, 31.33], [-0.72, 3.98, 30.51], [-0.82, 4.01, 28.57], [-2.73, 1.88, 28.28], [-0.7, 8.24, 50.64], [-2.76, 6.1, 50.34], [-2.75, 6.11, 48.38], [-0.7, 6.11, 47.6], [-2.76, -0.29, 47.77], [-0.7, 8.24, 47.0], [-0.7, 8.24, 45.03], [-2.76, 6.11, 44.83], [-0.7, 8.24, 42.31], [-2.75, 6.11, 42.11], [-2.76, 6.11, 40.14], [-0.7, 6.11, 39.37], [-2.76, -0.29, 39.52], [-0.7, 8.24, 38.75], [-0.7, 8.24, 36.78], [-2.76, 6.11, 36.58], [-0.7, 8.24, 34.06], [-2.75, 6.11, 33.86], [-2.75, 6.11, 31.88], [-0.7, 6.11, 31.14], [-2.75, -0.29, 31.27], [-0.69, 8.23, 30.48], [-0.65, 8.21, 28.54], [-2.71, 6.09, 28.13], [-4.8, 3.97, 50.64], [-6.86, 1.84, 50.34], [-6.86, 1.84, 48.38], [-4.8, 1.84, 47.6], [-6.86, 3.97, 47.77], [-4.81, 3.97, 47.0], [-4.81, 3.98, 45.03], [-6.86, 1.84, 44.83], [-4.81, 3.98, 42.31], [-6.86, 1.84, 42.11], [-6.86, 1.84, 40.14], [-4.81, 1.84, 39.37], [-6.86, 3.98, 39.52], [-4.81, 3.98, 38.75], [-4.81, 3.98, 36.78], [-6.86, 1.84, 36.58], [-4.81, 3.98, 34.06], [-6.86, 1.84, 33.86], [-6.85, 1.84, 31.89], [-4.8, 1.83, 31.13], [-6.85, 3.97, 31.31], [-4.8, 3.98, 30.52], [-4.8, 3.96, 28.58], [-6.86, 1.83, 28.26], [-4.8, -0.29, 50.64], [-6.86, 6.1, 50.34], [-6.86, 6.11, 48.38], [-4.8, 6.11, 47.6], [-6.86, -0.29, 47.77], [-4.81, -0.29, 47.0], [-4.81, -0.29, 45.03], [-6.86, 6.11, 44.83], [-4.81, -0.29, 42.31], [-6.86, 6.11, 42.11], [-6.86, 6.11, 40.14], [-4.81, 6.11, 39.37], [-6.86, -0.29, 39.52], [-4.81, -0.29, 38.75], [-4.81, -0.29, 36.78], [-6.86, 6.11, 36.58], [-4.81, -0.29, 34.06], [-6.86, 6.11, 33.86], [-6.86, 6.11, 31.88], [-4.81, 6.11, 31.14], [-6.86, -0.29, 31.28], [-4.8, -0.3, 30.48], [-4.84, -0.31, 28.53], [-6.75, 6.07, 28.16]], "relaxed_positions_A": [[-7.38, 1.42, 6.96], [-9.85, 2.84, 8.07], [-9.85, 0.0, 9.07], [-9.85, 2.84, 11.06], [-9.85, 0.0, 12.06], [-7.38, 1.42, 13.07], [-9.85, 0.0, 15.08], [-7.38, 1.42, 16.08], [-9.85, 2.84, 17.09], [-7.38, 1.42, 19.1], [-9.85, 2.84, 20.1], [-9.83, -0.0, 21.12], [-9.85, 2.85, 23.12], [-9.82, -0.01, 24.15], [-7.36, 1.45, 25.1], [-2.46, 1.42, 6.96], [-4.93, 2.84, 8.07], [-4.92, 0.0, 9.07], [-4.92, 2.84, 11.06], [-4.92, 0.0, 12.06], [-2.46, 1.42, 13.07], [-4.92, 0.0, 15.08], [-2.46, 1.42, 16.08], [-4.92, 2.84, 17.09], [-2.46, 1.42, 19.1], [-4.92, 2.84, 20.1], [-4.92, -0.0, 21.15], [-4.92, 2.88, 23.11], [-4.92, -0.02, 24.24], [-2.47, 1.46, 25.09], [-4.92, 5.69, 6.96], [-7.39, -1.42, 8.07], [-7.38, 4.26, 9.07], [-7.39, -1.42, 11.06], [-7.38, 4.26, 12.06], [-4.92, 5.68, 13.07], [-7.38, 4.26, 15.08], [-4.92, 5.68, 16.08], [-7.38, -1.42, 17.09], [-4.92, 5.68, 19.1], [-7.38, -1.42, 20.1], [-7.39, 4.27, 21.1], [-7.37, -1.43, 23.15], [-7.4, 4.25, 24.1], [-4.92, 5.71, 25.23], [-9.84, -2.84, 6.96], [-0.0, 2.84, 8.07], [-12.31, -4.26, 9.07], [-0.0, 2.84, 11.06], [0.0, 0.0, 12.06], [-9.85, -2.84, 13.07], [0.0, 0.0, 15.08], [-9.85, -2.84, 16.08], [0.0, 2.84, 17.09], [-9.85, -2.84, 19.1], [0.0, 2.84, 20.1], [-0.01, -0.0, 21.13], [-12.3, -1.41, 23.11], [-0.02, 8.51, 24.19], [-9.88, -2.82, 25.14], [-12.31, 1.42, 6.96], [-2.46, 7.1, 8.07], [-2.46, 4.26, 9.07], [-2.46, 7.1, 11.06], [-2.46, 4.26, 12.06], [0.0, 5.68, 13.07], [-2.46, 4.26, 15.08], [0.0, 5.68, 16.08], [-2.46, 7.11, 17.09], [0.0, 5.68, 19.1], [-2.46, 7.11, 20.1], [-2.46, 4.27, 21.09], [-2.47, 7.09, 23.15], [-2.45, 4.26, 24.07], [-12.28, 1.44, 25.17], [-8.9, -0.3, 50.51], [-10.96, -2.43, 50.21], [-10.95, -2.43, 48.25], [-8.9, -2.43, 47.47], [-10.96, -0.3, 47.64], [-8.9, -0.3, 46.87], [-8.9, -0.29, 44.9], [-10.96, -2.43, 44.7], [-8.9, -0.3, 42.18], [-10.95, -2.43, 41.98], [-10.95, -2.43, 40.01], [-8.9, -2.43, 39.24], [-10.95, -0.29, 39.39], [-8.9, -0.29, 38.62], [-8.9, -0.29, 36.65], [-10.96, -2.43, 36.45], [-8.9, -0.3, 33.93], [-10.95, -2.43, 33.73], [-10.96, -2.43, 31.76], [-8.91, -2.42, 31.0], [-10.95, -0.29, 31.15], [-8.91, -0.3, 30.36], [-8.96, -0.3, 28.41], [-10.88, -2.43, 28.2], [-8.9, 3.97, 50.51], [-10.96, 1.83, 50.21], [-10.95, 1.84, 48.25], [-8.9, 1.84, 47.47], [-10.96, 3.97, 47.64], [-8.9, 3.97, 46.87], [-8.9, 3.97, 44.9], [-10.96, 1.84, 44.7], [-8.9, 3.97, 42.18], [-10.95, 1.84, 41.98], [-10.95, 1.84, 40.01], [-8.9, 1.84, 39.24], [-10.95, 3.97, 39.39], [-8.9, 3.97, 38.62], [-8.9, 3.97, 36.65], [-10.96, 1.84, 36.45], [-8.9, 3.97, 33.93], [-10.95, 1.84, 33.73], [-10.95, 1.84, 31.76], [-8.9, 1.83, 31.0], [-10.95, 3.97, 31.14], [-8.89, 3.97, 30.38], [-8.84, 3.97, 28.43], [-11.01, 1.83, 28.18], [-0.69, 3.97, 50.51], [-2.75, 1.83, 50.21], [-2.75, 1.84, 48.25], [-0.7, 1.84, 47.47], [-2.75, 3.97, 47.64], [-0.7, 3.97, 46.87], [-0.7, 3.97, 44.9], [-2.75, 1.84, 44.7], [-0.7, 3.97, 42.18], [-2.75, 1.84, 41.98], [-2.75, 1.84, 40.01], [-0.7, 1.84, 39.24], [-2.75, 3.97, 39.39], [-0.7, 3.97, 38.62], [-0.7, 3.97, 36.65], [-2.75, 1.84, 36.45], [-0.7, 3.97, 33.93], [-2.75, 1.84, 33.73], [-2.75, 1.83, 31.77], [-0.7, 1.83, 31.0], [-2.75, 3.97, 31.17], [-0.71, 3.97, 30.38], [-0.76, 3.97, 28.44], [-2.73, 1.86, 28.22], [-0.69, 8.23, 50.51], [-2.75, 6.1, 50.21], [-2.75, 6.1, 48.25], [-0.7, 6.1, 47.47], [-2.75, -0.3, 47.64], [-0.7, 8.23, 46.87], [-0.7, 8.23, 44.9], [-2.75, 6.1, 44.7], [-0.7, 8.23, 42.18], [-2.75, 6.1, 41.98], [-2.75, 6.1, 40.01], [-0.7, 6.1, 39.24], [-2.75, -0.29, 39.39], [-0.7, 8.23, 38.62], [-0.7, 8.23, 36.65], [-2.75, 6.1, 36.45], [-0.7, 8.23, 33.93], [-2.75, 6.1, 33.73], [-2.75, 6.11, 31.76], [-0.7, 6.11, 31.0], [-2.75, -0.3, 31.12], [-0.69, 8.23, 30.36], [-0.66, 8.22, 28.4], [-2.76, 6.1, 28.14], [-4.8, 3.97, 50.51], [-6.85, 1.83, 50.21], [-6.85, 1.84, 48.25], [-4.8, 1.84, 47.47], [-6.85, 3.97, 47.64], [-4.8, 3.97, 46.87], [-4.8, 3.97, 44.9], [-6.85, 1.84, 44.7], [-4.8, 3.97, 42.18], [-6.85, 1.84, 41.98], [-6.85, 1.84, 40.01], [-4.8, 1.84, 39.24], [-6.85, 3.97, 39.39], [-4.8, 3.97, 38.62], [-4.8, 3.97, 36.65], [-6.85, 1.84, 36.45], [-4.8, 3.97, 33.93], [-6.85, 1.84, 33.73], [-6.85, 1.83, 31.77], [-4.8, 1.83, 31.0], [-6.85, 3.97, 31.17], [-4.8, 3.97, 30.4], [-4.8, 3.96, 28.45], [-6.88, 1.85, 28.22], [-4.8, -0.3, 50.51], [-6.85, 6.1, 50.21], [-6.85, 6.1, 48.25], [-4.8, 6.1, 47.47], [-6.85, -0.3, 47.64], [-4.8, -0.3, 46.87], [-4.8, -0.29, 44.9], [-6.85, 6.1, 44.7], [-4.8, -0.3, 42.18], [-6.85, 6.1, 41.98], [-6.85, 6.1, 40.01], [-4.8, 6.1, 39.24], [-6.85, -0.29, 39.39], [-4.8, -0.29, 38.62], [-4.8, -0.29, 36.65], [-6.85, 6.1, 36.45], [-4.8, -0.3, 33.93], [-6.85, 6.1, 33.73], [-6.85, 6.1, 31.76], [-4.8, 6.11, 30.99], [-6.85, -0.29, 31.13], [-4.8, -0.29, 30.35], [-4.81, -0.31, 28.39], [-6.78, 6.09, 28.15]], "largest_force_eV_per_A": 0.05}, "run_times": ["structure search with the learned potential PET-MAD and D3 (219 atoms): 281 s on 16 vCPUs (AMD EPYC).", "r²SCAN+rVV10 potentials and edges of a bulk crystal in our DFT code, 2 runs (3 to 8 atoms): 4 to 6 s each on 16 vCPUs (AMD EPYC).", "HSE06 band edges of a bulk crystal in our DFT code, 2 runs (3 to 8 atoms): 5 to 8 s each on 16 vCPUs (AMD EPYC, Intel Xeon).", "r²SCAN+rVV10 relaxation of a slab in our DFT code, 3 runs (75 to 219 atoms): 23 to 2,082 s each on 16 vCPUs (AMD EPYC).", "r²SCAN+rVV10 single point of a slab in our DFT code, 3 runs (75 to 219 atoms): 28 to 1,196 s each on 16 vCPUs (AMD EPYC, Intel Xeon)."]}